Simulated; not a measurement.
{"material": "amorphous Si₈₁Ta₁₄Ti₅ oxide", "family": "silicate, aluminate and oxynitride glasses", "design": {"Al": 0, "Mg": 0, "Sr": 0, "La": 0, "Y": 0, "Sc": 0, "Ta": 14, "Ti": 5, "nitrogen": 0}, "nominal_atomic_percent": {"Si": 26.38, "Ta": 4.56, "Ti": 1.63, "O": 67.43}, "method": "One small cell of this glass, which a learned potential quenched from the melt. r²SCAN in the DFT code relaxed the atoms without spin, in a cell whose volume the potential had set, and HSE06 was run on the result. A gap lies between a cell's highest filled and lowest empty levels at Γ, so tail and defect states count. The formation energy is from the elements' crystals and O₂ and N₂ molecules, with no correction. The quench is many orders of magnitude faster than any real melt's, and the glass has no hydrogen or pores, so a deposited film may be denser or lighter. This composition may crystallise or unmix when it is really melted.", "check_against_measurements": "None of these values has been checked against measurements.", "atoms_in_the_cell": {"O": 54, "Si": 21, "Ta": 4, "Ti": 1}, "shows_crystalline_order": false, "formation_energy_ev_per_atom": -2.907, "r2scan_gap_ev": 3.776, "hse06_gap_ev": 5.059, "relaxation": {"converged": true, "steps": 12, "energy_change_ev": -0.235, "largest_force_left_ev_per_angstrom": 0.024}, "structure_from_the_learned_potential": {"cubic_cell_side_angstrom": 10.762, "positions_angstrom": {"O": [[9.294, 8.199, 1.147], [10.201, 0.067, 0.899], [7.955, 1.538, 8.133], [0.401, 9.094, 2.665], [5.975, 10.308, 4.38], [4.313, 8.971, 6.855], [8.802, 9.263, 3.946], [9.535, 2.929, 0.746], [0.325, 8.614, 5.61], [2.929, 2.934, 10.442], [7.142, 7.491, 10.663], [7.857, 1.014, 0.505], [1.931, 6.227, 6.445], [6.086, 9.855, 0.601], [2.176, 4.482, 8.473], [6.408, 7.928, 4.849], [5.999, 3.169, 5.802], [0.402, 0.149, 6.968], [8.864, 9.429, 6.657], [0.867, 1.413, 4.524], [7.512, 9.682, 9.133], [4.103, 4.914, 5.936], [8.835, 5.584, 0.587], [3.33, 10.327, 4.363], [0.086, 3.812, 3.68], [8.677, 3.805, 9.296], [8.439, 3.51, 4.771], [1.746, 4.435, 1.677], [4.234, 3.052, 7.862], [3.712, 7.349, 4.714], [5.89, 0.857, 9.445], [5.163, 8.519, 9.316], [10.716, 8.804, 8.322], [4.408, 4.0, 1.538], [8.861, 6.798, 4.615], [5.455, 1.673, 1.191], [1.246, 6.767, 9.06], [0.836, 8.785, 0.05], [10.225, 2.687, 7.171], [3.526, 2.363, 5.346], [0.334, 6.435, 3.134], [3.713, 6.719, 8.223], [6.333, 3.147, 3.171], [2.374, 5.154, 4.051], [6.957, 3.8, 0.649], [6.522, 10.608, 6.867], [6.614, 5.379, 4.487], [10.318, 1.523, 9.221], [9.266, 1.555, 2.8], [2.577, 9.026, 8.844], [7.375, 6.898, 2.46], [8.693, 0.999, 5.208], [2.766, 2.081, 2.331], [1.976, 1.879, 8.17]], "Si": [[2.247, 6.016, 8.036], [9.261, 1.366, 1.213], [6.497, 8.854, 10.125], [5.819, 3.201, 1.653], [6.88, 3.786, 4.571], [10.449, 9.451, 6.886], [7.316, 6.773, 4.103], [10.541, 9.266, 1.173], [3.046, 5.946, 5.263], [8.504, 4.045, 0.158], [6.302, 0.676, 0.265], [8.182, 7.015, 1.047], [9.182, 2.492, 8.481], [4.469, 3.367, 6.27], [2.886, 3.071, 8.807], [1.062, 4.958, 3.105], [3.945, 8.328, 8.315], [6.974, 0.275, 8.34], [0.464, 1.497, 7.833], [1.143, 8.373, 9.3], [2.918, 3.368, 1.272]], "Ta": [[7.733, 10.239, 5.281], [4.696, 8.997, 5.035], [10.278, 8.005, 4.011], [2.619, 1.306, 4.085]], "Ti": [[9.819, 2.365, 4.306]]}}, "structure_relaxed_by_dft": {"cubic_cell_side_angstrom": 10.762, "positions_angstrom": {"O": [[9.278, 8.129, 1.151], [10.131, 0.015, 0.863], [8.063, 1.552, 8.267], [0.311, 9.09, 2.659], [5.954, 10.33, 4.557], [4.302, 9.029, 6.763], [8.783, 9.374, 4.075], [9.459, 2.838, 0.774], [0.243, 8.585, 5.626], [2.958, 2.939, 10.435], [7.162, 7.45, 10.544], [7.751, 0.92, 0.801], [1.881, 6.162, 6.452], [6.003, 9.762, 0.596], [2.266, 4.496, 8.487], [6.186, 7.863, 4.597], [6.055, 3.198, 5.792], [0.458, 0.147, 6.99], [8.867, 9.542, 6.741], [0.953, 1.433, 4.583], [7.588, 9.755, 9.255], [4.086, 4.9, 5.955], [8.793, 5.519, 0.61], [3.291, 10.297, 4.214], [0.119, 3.785, 3.589], [8.767, 3.834, 9.316], [8.459, 3.594, 4.635], [1.763, 4.502, 1.635], [4.314, 3.05, 7.867], [3.583, 7.332, 4.742], [5.943, 0.896, 9.549], [5.241, 8.575, 9.165], [10.756, 8.798, 8.335], [4.418, 3.998, 1.546], [8.724, 6.856, 4.456], [5.334, 1.606, 1.239], [1.312, 6.764, 9.081], [0.846, 8.768, 0.054], [10.283, 2.686, 7.185], [3.607, 2.351, 5.332], [0.346, 6.44, 3.213], [3.737, 6.763, 8.128], [6.331, 3.049, 3.152], [2.372, 5.054, 4.065], [6.927, 3.696, 0.616], [6.557, 10.706, 6.99], [6.539, 5.345, 4.35], [10.453, 1.568, 9.251], [9.4, 1.477, 2.885], [2.62, 9.026, 8.838], [7.252, 6.88, 2.319], [8.653, 1.15, 5.306], [2.726, 2.138, 2.34], [2.064, 1.902, 8.117]], "Si": [[2.283, 6.021, 8.024], [9.227, 1.299, 1.297], [6.519, 8.85, 10.09], [5.788, 3.128, 1.639], [6.876, 3.779, 4.502], [10.452, 9.471, 6.914], [7.184, 6.76, 3.946], [10.507, 9.224, 1.149], [3.0, 5.906, 5.27], [8.473, 3.987, 0.165], [6.235, 0.598, 0.368], [8.144, 6.973, 0.977], [9.291, 2.516, 8.535], [4.521, 3.375, 6.272], [2.954, 3.08, 8.8], [1.075, 4.988, 3.084], [3.979, 8.361, 8.232], [7.037, 0.331, 8.455], [0.538, 1.511, 7.84], [1.195, 8.363, 9.302], [2.919, 3.408, 1.263]], "Ta": [[7.738, 10.381, 5.4], [4.616, 8.996, 4.928], [10.186, 8.041, 4.015], [2.662, 1.336, 4.069]], "Ti": [[9.847, 2.438, 4.318]]}}, "run_times": ["a learned potential's quench at 7 K/ps in LAMMPS, 4 melts to a run, 4 runs (399 atoms): 3,416 to 6,065 s each on 4 vCPUs (AMD EPYC).", "a learned potential's quench of 6 small cells in LAMMPS (80 atoms): 312 s on 4 vCPUs (AMD EPYC).", "r²SCAN relaxation, 6 runs (79 to 80 atoms): 34 to 112 s each on 16 vCPUs (AMD EPYC, Intel Xeon).", "r²SCAN single point, 6 runs (79 to 80 atoms): 6 to 11 s each on 16 vCPUs (AMD EPYC, Intel Xeon).", "HSE06 single point, 6 runs (79 to 80 atoms): 16 to 21 s each on 16 vCPUs (AMD EPYC, Intel Xeon)."]}